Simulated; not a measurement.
{"formula": "K3NaOsO6", "space_group": "R-3c", "property": "orbital make-up of the electronic states", "method": {"name": "r²SCAN, with Löwdin's projections of the states", "program": "our DFT code", "known_error": "In our tests on 61 crystals, our DFT code and VASP agreed within 0.05 eV on a centre and 1 point on a share nine times in ten, but another choice of orbitals often changes a share by 10 to 60% of itself, and typically moves a centre by 0.1 eV, or by 0.3 for an early metal's d and 0.7 for a metal's p."}, "notes": ["Our DFT code projects the states on free atoms' orbitals, made orthogonal by Löwdin's method, and our own script averages over energy, so counts and shares are approximate.", "A shell's centre is the mean energy of the middle 80% of its filled states, over all its element's atoms, and its marks are the means around their 10% and 90% points. Its count includes its share of the bonds, so a formally empty shell has one too.", "What a shell has below the lowest energy that is counted, as in the 2s bands of N, O and F, is left out, so its count can be short.", "Energies are from the valence-band top, and states are counted down to −12 eV, or −17 for K 3p. A shell may have gaps between its marks, so its centre is a mean and needn't be a level. Weight in a distant band can pull a mark far out, and the centre too.", "The shares of the highest filled and the lowest empty state are means over any states that are degenerate with them. Those within 0.3 eV can differ, since a flatter band nearby can outweigh that state.", "The rest of the states lies in shells that aren't named, such as most elements' outer s, or in no orbital, as between the atoms. Most metals' empty p shells aren't projected on, so their neighbours' counts and shares take in part of that weight.", "These states are calculated without spin–orbit coupling, which would split Os 5d.", "The remaining notes are on the crystal's structure and ground state.", "The gap in r²SCAN is typically 20 to 30% too narrow, by our tests."], "structure": {"cell": {"a": 10.171, "c": 11.664}, "sites": [["K", "18e", 0.353, 0, 0.25], ["Na", "6a", 0, 0, 0.25], ["Os", "6b", 0, 0, 0], ["O", "36f", 0.016, 0.1554, 0.407]], "relaxed_in": "r²SCAN", "starting_structure": "a guess, made by putting other elements into another crystal's structure, and relaxing or resizing it with learned potentials"}, "values": {"filled_shells": {"K 3p": {"electrons_per_atom": 6.0, "centre_eV": -11.61, "lower_mark_eV": -11.7, "upper_mark_eV": -11.5}, "Os 5d": {"electrons_per_atom": 4.6, "centre_eV": -5.3, "lower_mark_eV": -5.4, "upper_mark_eV": -5.2}, "O 2p": {"electrons_per_atom": 4.9, "centre_eV": -1.76, "lower_mark_eV": -5.2, "upper_mark_eV": -0.1}}, "shares_within_0.3_eV_of_the_valence_band_top_percent": {"O 2p": 99, "the rest": 1}, "shares_within_0.3_eV_of_the_conduction_band_bottom_percent": {"O 2p": 50, "Os 5d": 42, "the rest": 8}, "shares_of_the_highest_filled_state_percent": {"O 2p": 99, "the rest": 1}, "shares_of_the_lowest_empty_state_percent": {"O 2p": 46, "Os 5d": 43, "the rest": 11}}, "ground_state": {"method": "r²SCAN", "program": "our DFT code", "energy_above_hull_meV_per_atom": 0, "magnetic_order": "none"}, "notes_on_the_results": {"notes": ["The highest energy at which K 3p holds most of the states is −11.42 eV, and the next band begins 5.85 eV above that."]}, "run_times": {"this_property": ["Our DFT code, r²SCAN single point with density of states (22 atoms, 4×4×4 k-mesh, 8×8×8 k-mesh for the density of states): 12 s on 16 vCPUs (AMD EPYC)."]}}